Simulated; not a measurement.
{"material": "P-4m2 HgCdTe₂(001) [zincblende (100)] on C2/m Al₂O₃(100)", "family": "junctions of semiconductors and insulators", "design": {"substrate": "Al2O3 C2/m", "film": "HgCdTe2", "fit": 1}, "method": "One abrupt interface between two stoichiometric slabs in vacuum, at 0 K, with the film strained to the substrate. Indices are on the axes of each space group's standard setting. Each crystal was relaxed beforehand in r²SCAN+rVV10 in VASP. The learned potential PET-MAD ranked its faces and endings, and with D3 chose the arrangement, and but for magnetic metals and some other magnets set the film's thinning and inner displacements and each slab's far face, which DFT holds as they are. r²SCAN+rVV10 in our DFT code (PAW, 480 eV, dipole correction) relaxed up to 6 Å on each side of the interface, and the same atoms of each slab alone, for up to three pairs of endings. The values are those of the pair with the highest work of separation less the cost of its two cuts, which is the potential's less what the bare slabs gain in DFT. Band edges are those of the unstrained bulk crystals in HSE06, plus any spin–orbit shift from r²SCAN in VASP, lined up by the atoms' potentials in each slab's middle, and followed to the interface along any field there.", "check_against_measurements": {"summary": "The valence offsets were compared with published measurements on 103 pairs, whatever face was measured, and the conduction offsets on 40, many of them derived from measured gaps. They were 0.91 and 0.93 eV off (root mean square). Half of the valence offsets were within 0.38 eV, but 19 missed by over 1 eV, and the worst by 3.9 eV. Sorted afterwards, those with a face that is said to be made neutral by a partly filled plane, or with a warning of a field, did no better than predicting no change, and those with a gap of over 6 eV were about 1.2 eV off. The work and the dipole are unchecked. About a fifth of the library was added after this comparison: most of its magnets, ordered alloys and semimetals, every crystal of over 24 atoms, and those with Pr, Nd or a noble gas.", "properties": {"valence offset": {"bar": "missed, with a mean error in a change of 0.92 eV, against a bar of 0.35 and 1.76 for predicting no change", "least_change_taken_as_resolved": "0.95 eV"}, "conduction offset": {"bar": "missed, with a mean error in a change of 0.70 eV, against a bar of 0.35 and 1.42 for predicting no change", "least_change_taken_as_resolved": "0.95 eV"}}}, "warnings": ["Spin–orbit coupling may close or invert HgCdTe₂'s gap, which these edges don't allow for, so they may be out by a few tenths of an eV.", "Under this face, HgCdTe₂'s ordered cell has planes with unlike shares of Hg and Cd, where a random alloy's are alike. So its bare levels and the values belong to this ordering and ending, and needn't be the alloy's.", "HgCdTe₂ is a small ordered cell, which stands for a crystal whose mixed atoms are usually disordered. Its gap and band edges may differ from a random one's by a few tenths of an eV.", "Nothing tests how far the two crystals would react in time, or whether this interface could be grown. Other faces, endings or oxygen contents can give very different values."], "caution": "Some of these results are doubtful; see the notes after them.", "substrate": {"formula": "Al2O3", "space_group": "C2/m", "lattice_lengths_A": [11.754, 2.903, 5.61], "face": "(100)", "cells_in_the_ending": 1, "outer_planes_before_relaxing": "AlO₂, Al at 0.9 Å, O₂ at 2.0 Å", "on_the_relaxed_bare_face": "each element's outermost atom lies at a depth of 0.0 Å for O and 0.3 Å for Al", "hse06_gap_eV": 6.64, "r2scan_rvv10_gap_without_spin_orbit_coupling_eV": 5.57, "spin_orbit_coupling_included": false, "bare_ionisation_energy_eV": 7.94, "bare_electron_affinity_eV": 1.3}, "film": {"formula": "HgCdTe2", "space_group": "P-4m2", "lattice_lengths_A": [4.609, 4.609, 6.555], "face": "(001)", "cells_in_the_ending": 2, "outer_planes_before_relaxing": "Hg, Te₂ at 1.6 Å", "on_the_relaxed_bare_face": "each element's outermost atom lies at a depth of 0.0 Å for Hg, 0.1 Å for Te and 1.8 Å for Cd", "note": "The lattice lengths are the unstrained crystal's, and the bare levels the strained film's.", "hse06_gap_eV": 0.43, "r2scan_rvv10_gap_without_spin_orbit_coupling_eV": 0.29, "spin_orbit_coupling_included": true, "bare_ionisation_energy_eV": 4.96, "bare_electron_affinity_eV": 4.53}, "fit": "4 cells of HgCdTe₂(001) on 5 of Al₂O₃(100), with [1-10] along [011], in 81.4 Å² and 264 atoms; the film is strained by −0.4% and −3.8% in the plane and +3.0% along its normal", "values": {"valence_offset_eV": 3.22, "conduction_offset_eV": -2.98, "work_of_separation_J_per_m2": 0.28, "shortest_distance_across_A": 3.0, "interface_dipole_eV": 0.25, "alignment": "straddling (type I), with the lower conduction edge in HgCdTe₂ and the higher valence edge in HgCdTe₂"}, "standard_errors": {}, "definitions": {"valence_offset_eV": "The film's valence edge less the substrate's.", "conduction_offset_eV": "The film's conduction edge less the substrate's.", "work_of_separation_J_per_m2": "The energy to part the interface into two relaxed slabs, with the film still strained.", "shortest_distance_across_A": "The shortest distance between an atom of the substrate and one of the film.", "interface_dipole_eV": "How far joining raises the film's levels against the substrate's, from where a common vacuum level puts them."}, "search": ["the learned potential PET-MAD, with D3's dispersion, relaxed 32 placings, and has a work of separation of 0.25 J/m² for this one", "Al₂O₃ ends, before relaxing and in one cell of its face, in AlO₂, Al at 0.9 Å, O₂ at 2.0 Å", "HgCdTe₂(001) is made neutral by a partly filled outer plane, and ends, before relaxing and in 2 cells of its face, in Hg, Te₂ at 1.6 Å", "HgCdTe₂'s indices are on its ordered cell's axes, and its (001) is the (100) face of its parent zincblende"], "other_endings": [], "bonding": "shortest distance across 3.00 Å (Hg–O, the film's atom first); contacts within 1.17 times their covalent radii and 0.7 Å of both atoms' shortest: none", "structure": {"cell_A": [[2.903, 5.61, 0.0], [-11.611, 5.61, 0.0], [0.0, 0.0, 61.44]], "symbols": "O O Al Al O O Al Al O O O O Al Al O O Al Al O O O O Al Al O O Al Al O O O O Al Al O O Al Al O O O O Al Al O O Al Al O O O O Al Al O O Al Al O O O O Al Al O O Al Al O O O O Al Al O O Al Al O O O O Al Al O O Al Al O O O O Al Al O O Al Al O O O O Al Al O O Al Al O O O O Al Al O O Al Al O O O O Al Al O O Al Al O O O O Al Al O O Al Al O O O O Al Al O O Al Al O O O O Al Al O O Al Al O O O O Al Al O O Al Al O O O O Al Al O O Al Al O O O O Al Al O O Al Al O O O O Al Al O O Al Al O O Hg Te Te Cd Cd Te Te Hg Hg Te Te Cd Cd Te Te Hg Hg Te Te Cd Cd Te Te Hg Hg Te Te Cd Cd Te Te Hg Hg Te Te Cd Cd Te Te Hg Hg Te Te Cd Cd Te Te Hg Hg Te Te Cd Cd Te Te Hg Hg Te Te Cd Cd Te Te Hg", "substrate_atoms": 200, "positions_from_the_learned_potential_A": [[-7.26, 6.75, 6.62], [-7.26, 9.92, 6.65], [-8.71, 11.14, 6.88], [-7.26, 8.33, 7.46], [-8.71, 8.31, 8.48], [-8.71, 11.17, 8.7], [-10.16, 5.52, 9.67], [-8.71, 8.41, 10.36], [-7.26, 9.57, 10.45], [-7.26, 7.06, 10.56], [-8.71, 8.25, 12.3], [-5.81, 5.72, 12.43], [-7.26, 6.89, 12.47], [-8.71, 9.77, 13.24], [-7.26, 9.72, 14.22], [-7.26, 7.02, 14.33], [-8.71, 6.97, 15.31], [-7.26, 9.84, 16.08], [-8.71, 11.02, 16.12], [-5.81, 8.49, 16.25], [-7.26, 9.67, 18.01], [-7.26, 7.14, 18.13], [-8.71, 8.32, 18.18], [-10.16, 5.59, 18.94], [-8.71, 11.15, 19.92], [-8.71, 8.44, 20.03], [-7.26, 8.39, 21.02], [-8.71, 5.66, 21.78], [-7.26, 6.84, 21.83], [-7.26, 9.92, 21.95], [-8.71, 11.09, 23.71], [-5.8, 8.59, 23.82], [-7.26, 9.75, 23.89], [-8.7, 7.03, 24.59], [-7.26, 7.0, 25.57], [-7.26, 9.84, 25.78], [-8.71, 4.22, 26.78], [-7.25, 7.0, 27.39], [-5.81, 8.25, 27.62], [-5.79, 5.79, 27.64], [-4.35, 6.75, 6.62], [-7.26, 4.31, 6.65], [-8.71, 5.53, 6.88], [-4.35, 8.33, 7.46], [-5.81, 8.31, 8.48], [-8.71, 5.56, 8.7], [-7.26, 5.52, 9.67], [-5.8, 8.41, 10.36], [-7.26, 3.97, 10.45], [-4.35, 7.06, 10.56], [-5.81, 8.25, 12.3], [-2.9, 5.72, 12.43], [-4.35, 6.89, 12.47], [-5.81, 9.77, 13.24], [-7.26, 4.11, 14.22], [-4.35, 7.02, 14.33], [-5.81, 6.97, 15.31], [-7.26, 4.23, 16.08], [-8.71, 5.41, 16.12], [-5.81, 2.88, 16.25], [-7.26, 4.06, 18.01], [-4.35, 7.14, 18.13], [-5.81, 8.32, 18.18], [-7.26, 5.59, 18.94], [-8.71, 5.54, 19.92], [-5.81, 8.44, 20.03], [-4.35, 8.39, 21.02], [-5.81, 5.66, 21.78], [-4.35, 6.84, 21.83], [-7.26, 4.31, 21.95], [-8.71, 5.48, 23.71], [-5.8, 2.98, 23.82], [-7.26, 4.15, 23.89], [-5.8, 7.03, 24.6], [-4.35, 6.99, 25.57], [-7.26, 4.24, 25.78], [-5.8, 4.22, 26.78], [-4.36, 7.03, 27.39], [-2.89, 8.24, 27.59], [-2.9, 5.79, 27.67], [-1.45, 6.75, 6.62], [-4.35, 4.31, 6.65], [-5.81, 5.53, 6.88], [-4.35, 2.72, 7.46], [-2.9, 8.31, 8.48], [-5.8, 5.56, 8.7], [-4.35, 5.52, 9.67], [-2.9, 8.41, 10.36], [-4.35, 3.97, 10.45], [-1.45, 7.06, 10.56], [-2.9, 8.25, 12.3], [-0.0, 5.72, 12.43], [-1.45, 6.89, 12.47], [-5.81, 4.16, 13.24], [-4.35, 4.11, 14.22], [-1.45, 7.02, 14.33], [-2.9, 6.97, 15.31], [-4.35, 4.23, 16.08], [-5.81, 5.41, 16.12], [-2.9, 2.88, 16.25], [-4.35, 4.06, 18.01], [-1.45, 7.14, 18.13], [-2.9, 8.32, 18.18], [-4.35, 5.59, 18.94], [-5.81, 5.54, 19.92], [-5.81, 2.83, 20.03], [-4.35, 2.78, 21.02], [-2.9, 5.66, 21.78], [-1.45, 6.84, 21.83], [-4.35, 4.31, 21.95], [-5.81, 5.49, 23.71], [-2.9, 2.98, 23.82], [-4.35, 4.15, 23.89], [-2.9, 7.03, 24.59], [-1.45, 6.98, 25.56], [-4.35, 4.25, 25.78], [-2.9, 4.22, 26.79], [-1.44, 7.02, 27.36], [-2.9, 2.63, 27.59], [-0.0, 5.8, 27.64], [-10.16, 6.75, 6.62], [1.45, 4.31, 6.65], [0.0, 5.53, 6.88], [-10.16, 8.33, 7.46], [0.0, 2.7, 8.48], [0.0, 5.56, 8.7], [1.45, 5.52, 9.67], [0.0, 2.8, 10.36], [1.45, 3.97, 10.45], [-10.16, 7.06, 10.56], [0.0, 2.64, 12.3], [-8.71, 5.72, 12.43], [-10.16, 6.89, 12.47], [0.0, 4.16, 13.24], [1.45, 4.11, 14.22], [-10.16, 7.02, 14.33], [-0.0, 1.36, 15.31], [1.45, 4.23, 16.08], [-0.0, 5.41, 16.12], [-8.71, 8.49, 16.25], [1.45, 4.06, 18.01], [-10.16, 7.14, 18.13], [-0.0, 2.71, 18.18], [1.45, 5.59, 18.94], [-0.0, 5.54, 19.92], [-0.0, 2.83, 20.03], [-10.16, 8.39, 21.02], [0.0, 0.05, 21.78], [-10.16, 6.84, 21.83], [1.45, 4.31, 21.95], [0.0, 5.49, 23.71], [-8.71, 8.58, 23.81], [1.45, 4.14, 23.89], [-0.0, 1.42, 24.59], [-10.16, 7.0, 25.56], [1.45, 4.23, 25.79], [-8.71, 9.83, 26.79], [-10.16, 7.01, 27.36], [-8.71, 8.25, 27.65], [-8.72, 5.8, 27.61], [-1.45, 1.14, 6.62], [-1.45, 4.31, 6.65], [-2.9, 5.53, 6.88], [-1.45, 2.72, 7.46], [-2.9, 2.7, 8.48], [-2.9, 5.56, 8.7], [-1.45, 5.52, 9.67], [-2.9, 2.8, 10.36], [-1.45, 3.97, 10.45], [-1.45, 1.45, 10.56], [-2.9, 2.64, 12.3], [-0.0, 0.11, 12.43], [-1.45, 1.28, 12.47], [-2.9, 4.16, 13.24], [-1.45, 4.11, 14.22], [-1.45, 1.41, 14.33], [0.0, 6.97, 15.31], [-1.45, 4.23, 16.08], [-2.9, 5.41, 16.12], [-0.0, 2.88, 16.25], [-1.45, 4.06, 18.01], [-1.45, 1.53, 18.13], [-2.9, 2.71, 18.18], [-1.45, 5.59, 18.94], [-2.9, 5.54, 19.92], [-2.9, 2.83, 20.03], [-1.45, 2.78, 21.02], [-0.0, 5.66, 21.78], [-1.45, 1.23, 21.83], [-1.45, 4.31, 21.95], [-2.9, 5.49, 23.7], [-0.0, 2.98, 23.81], [-1.45, 4.15, 23.89], [-2.9, 1.42, 24.59], [-1.45, 1.38, 25.57], [-1.45, 4.24, 25.79], [0.0, 4.22, 26.8], [-1.45, 1.4, 27.39], [0.0, 2.63, 27.62], [0.01, 0.19, 27.62], [-1.44, 1.41, 54.82], [-6.85, 9.01, 54.7], [1.06, 2.23, 54.7], [0.01, 4.22, 52.92], [-10.15, 5.62, 52.93], [2.18, 4.94, 51.28], [-7.97, 6.31, 51.28], [-1.44, 1.42, 49.54], [-8.7, 8.43, 49.54], [-6.52, 9.13, 47.89], [0.74, 2.11, 47.89], [0.01, 4.22, 46.17], [-10.15, 5.62, 46.17], [2.19, 4.92, 44.52], [-7.97, 6.33, 44.52], [-1.44, 1.42, 42.79], [-8.7, 8.43, 42.79], [-6.52, 9.13, 41.13], [0.74, 2.11, 41.13], [0.01, 4.22, 39.42], [-10.15, 5.62, 39.42], [2.19, 4.92, 37.77], [-7.97, 6.33, 37.77], [-1.44, 1.42, 36.04], [-8.7, 8.43, 36.04], [-6.53, 9.13, 34.39], [0.76, 2.11, 34.39], [0.01, 4.21, 32.67], [-10.13, 5.63, 32.64], [2.05, 5.31, 31.0], [-7.82, 5.98, 30.97], [-8.68, 8.46, 30.71], [-7.25, 4.22, 54.82], [-1.05, 6.21, 54.7], [-4.74, 5.04, 54.7], [-5.8, 7.03, 52.92], [-4.35, 2.82, 52.93], [-3.62, 7.74, 51.28], [-2.17, 3.51, 51.28], [-7.24, 4.22, 49.54], [-2.89, 5.62, 49.54], [-0.71, 6.32, 47.89], [-5.07, 4.92, 47.89], [-5.79, 7.02, 46.17], [-4.34, 2.82, 46.17], [-3.62, 7.73, 44.52], [-2.16, 3.52, 44.52], [-7.24, 4.22, 42.79], [-2.89, 5.62, 42.79], [-0.71, 6.32, 41.13], [-5.07, 4.92, 41.13], [-5.79, 7.02, 39.42], [-4.34, 2.82, 39.42], [-3.62, 7.73, 37.77], [-2.16, 3.52, 37.77], [-7.24, 4.22, 36.04], [-2.89, 5.62, 36.04], [-0.73, 6.31, 34.4], [-5.05, 4.9, 34.39], [-5.79, 7.02, 32.69], [-4.34, 2.79, 32.64], [-3.76, 8.06, 30.98], [-2.02, 3.12, 30.99], [-2.9, 5.58, 30.69]], "relaxed_positions_A": [[-7.26, 6.75, 6.62], [-7.26, 9.92, 6.65], [-8.71, 11.14, 6.88], [-7.26, 8.33, 7.46], [-8.71, 8.31, 8.48], [-8.71, 11.17, 8.7], [-10.16, 5.52, 9.67], [-8.71, 8.41, 10.36], [-7.26, 9.57, 10.45], [-7.26, 7.06, 10.56], [-8.71, 8.25, 12.3], [-5.81, 5.72, 12.43], [-7.26, 6.89, 12.47], [-8.71, 9.77, 13.24], [-7.26, 9.72, 14.22], [-7.26, 7.02, 14.33], [-8.71, 6.97, 15.31], [-7.26, 9.84, 16.08], [-8.71, 11.02, 16.12], [-5.81, 8.49, 16.25], [-7.26, 9.67, 18.01], [-7.26, 7.14, 18.13], [-8.71, 8.32, 18.18], [-10.16, 5.59, 18.94], [-8.71, 11.15, 19.92], [-8.71, 8.44, 20.03], [-7.26, 8.39, 21.02], [-8.71, 5.66, 21.78], [-7.26, 6.84, 21.83], [-7.26, 9.92, 21.95], [-8.71, 11.09, 23.71], [-5.8, 8.58, 23.83], [-7.26, 9.75, 23.9], [-8.7, 7.03, 24.6], [-7.26, 6.99, 25.58], [-7.26, 9.84, 25.78], [-8.71, 4.22, 26.79], [-7.26, 7.0, 27.4], [-5.81, 8.24, 27.62], [-5.8, 5.79, 27.64], [-4.35, 6.75, 6.62], [-7.26, 4.31, 6.65], [-8.71, 5.53, 6.88], [-4.35, 8.33, 7.46], [-5.81, 8.31, 8.48], [-8.71, 5.56, 8.7], [-7.26, 5.52, 9.67], [-5.8, 8.41, 10.36], [-7.26, 3.97, 10.45], [-4.35, 7.06, 10.56], [-5.81, 8.25, 12.3], [-2.9, 5.72, 12.43], [-4.35, 6.89, 12.47], [-5.81, 9.77, 13.24], [-7.26, 4.11, 14.22], [-4.35, 7.02, 14.33], [-5.81, 6.97, 15.31], [-7.26, 4.23, 16.08], [-8.71, 5.41, 16.12], [-5.81, 2.88, 16.25], [-7.26, 4.06, 18.01], [-4.35, 7.14, 18.13], [-5.81, 8.32, 18.18], [-7.26, 5.59, 18.94], [-8.71, 5.54, 19.92], [-5.81, 8.44, 20.03], [-4.35, 8.39, 21.02], [-5.81, 5.66, 21.78], [-4.35, 6.84, 21.83], [-7.26, 4.31, 21.95], [-8.71, 5.48, 23.71], [-5.81, 2.98, 23.83], [-7.26, 4.14, 23.9], [-5.81, 7.03, 24.61], [-4.35, 6.99, 25.58], [-7.26, 4.24, 25.78], [-5.8, 4.22, 26.79], [-4.36, 7.03, 27.4], [-2.89, 8.24, 27.58], [-2.9, 5.79, 27.67], [-1.45, 6.75, 6.62], [-4.35, 4.31, 6.65], [-5.81, 5.53, 6.88], [-4.35, 2.72, 7.46], [-2.9, 8.31, 8.48], [-5.8, 5.56, 8.7], [-4.35, 5.52, 9.67], [-2.9, 8.41, 10.36], [-4.35, 3.97, 10.45], [-1.45, 7.06, 10.56], [-2.9, 8.25, 12.3], [0.0, 5.72, 12.43], [-1.45, 6.89, 12.47], [-5.81, 4.16, 13.24], [-4.35, 4.11, 14.22], [-1.45, 7.02, 14.33], [-2.9, 6.97, 15.31], [-4.35, 4.23, 16.08], [-5.81, 5.41, 16.12], [-2.9, 2.88, 16.25], [-4.35, 4.06, 18.01], [-1.45, 7.14, 18.13], [-2.9, 8.32, 18.18], [-4.35, 5.59, 18.94], [-5.81, 5.54, 19.92], [-5.81, 2.83, 20.03], [-4.35, 2.78, 21.02], [-2.9, 5.66, 21.78], [-1.45, 6.84, 21.83], [-4.35, 4.31, 21.95], [-5.81, 5.49, 23.71], [-2.9, 2.98, 23.83], [-4.35, 4.14, 23.9], [-2.91, 7.03, 24.6], [-1.45, 6.98, 25.56], [-4.35, 4.25, 25.78], [-2.9, 4.22, 26.79], [-1.44, 7.02, 27.37], [-2.91, 2.63, 27.59], [-0.0, 5.8, 27.65], [-10.16, 6.75, 6.62], [1.45, 4.31, 6.65], [0.0, 5.53, 6.88], [-10.16, 8.33, 7.46], [0.0, 2.7, 8.48], [0.0, 5.56, 8.7], [1.45, 5.52, 9.67], [0.0, 2.8, 10.36], [1.45, 3.97, 10.45], [-10.16, 7.06, 10.56], [0.0, 2.64, 12.3], [-8.71, 5.72, 12.43], [-10.16, 6.89, 12.47], [0.0, 4.16, 13.24], [1.45, 4.11, 14.22], [-10.16, 7.02, 14.33], [0.0, 1.36, 15.31], [1.45, 4.23, 16.08], [0.0, 5.41, 16.12], [-8.71, 8.49, 16.25], [1.45, 4.06, 18.01], [-10.16, 7.14, 18.13], [0.0, 2.71, 18.18], [1.45, 5.59, 18.94], [0.0, 5.54, 19.92], [0.0, 2.83, 20.03], [-10.16, 8.39, 21.02], [0.0, 0.05, 21.78], [-10.16, 6.84, 21.83], [1.45, 4.31, 21.95], [0.0, 5.49, 23.71], [-8.71, 8.58, 23.82], [1.45, 4.14, 23.9], [-0.0, 1.42, 24.6], [-10.16, 7.0, 25.56], [1.45, 4.23, 25.79], [-8.71, 9.83, 26.79], [-10.17, 7.01, 27.38], [-8.71, 8.25, 27.64], [-8.72, 5.8, 27.61], [-1.45, 1.14, 6.62], [-1.45, 4.31, 6.65], [-2.9, 5.53, 6.88], [-1.45, 2.72, 7.46], [-2.9, 2.7, 8.48], [-2.9, 5.56, 8.7], [-1.45, 5.52, 9.67], [-2.9, 2.8, 10.36], [-1.45, 3.97, 10.45], [-1.45, 1.45, 10.56], [-2.9, 2.64, 12.3], [0.0, 0.11, 12.43], [-1.45, 1.28, 12.47], [-2.9, 4.16, 13.24], [-1.45, 4.11, 14.22], [-1.45, 1.41, 14.33], [0.0, 6.97, 15.31], [-1.45, 4.23, 16.08], [-2.9, 5.41, 16.12], [0.0, 2.88, 16.25], [-1.45, 4.06, 18.01], [-1.45, 1.53, 18.13], [-2.9, 2.71, 18.18], [-1.45, 5.59, 18.94], [-2.9, 5.54, 19.92], [-2.9, 2.83, 20.03], [-1.45, 2.78, 21.02], [0.0, 5.66, 21.78], [-1.45, 1.23, 21.83], [-1.45, 4.31, 21.95], [-2.9, 5.49, 23.71], [-0.0, 2.97, 23.82], [-1.45, 4.14, 23.9], [-2.9, 1.42, 24.6], [-1.45, 1.38, 25.58], [-1.45, 4.24, 25.79], [0.0, 4.22, 26.81], [-1.45, 1.41, 27.4], [0.0, 2.63, 27.62], [0.01, 0.19, 27.61], [-1.44, 1.4, 54.79], [-6.85, 9.01, 54.67], [1.07, 2.23, 54.67], [0.01, 4.22, 52.89], [-10.15, 5.62, 52.9], [2.19, 4.93, 51.25], [-7.97, 6.3, 51.25], [-1.44, 1.41, 49.52], [-8.69, 8.42, 49.52], [-6.52, 9.12, 47.86], [0.74, 2.11, 47.86], [0.02, 4.21, 46.15], [-10.14, 5.61, 46.15], [2.19, 4.92, 44.5], [-7.97, 6.32, 44.5], [-1.44, 1.41, 42.77], [-8.69, 8.42, 42.77], [-6.52, 9.12, 41.11], [0.74, 2.11, 41.11], [0.02, 4.21, 39.4], [-10.14, 5.61, 39.4], [2.19, 4.92, 37.75], [-7.97, 6.32, 37.75], [-1.44, 1.41, 36.01], [-8.69, 8.42, 36.01], [-6.53, 9.13, 34.37], [0.76, 2.11, 34.38], [0.01, 4.21, 32.67], [-10.14, 5.63, 32.64], [2.05, 5.3, 30.98], [-7.82, 5.97, 30.96], [-8.68, 8.45, 30.67], [-7.25, 4.21, 54.79], [-1.04, 6.2, 54.67], [-4.74, 5.03, 54.67], [-5.79, 7.02, 52.89], [-4.34, 2.81, 52.9], [-3.62, 7.73, 51.25], [-2.17, 3.5, 51.25], [-7.24, 4.22, 49.52], [-2.89, 5.62, 49.52], [-0.71, 6.31, 47.86], [-5.07, 4.91, 47.86], [-5.79, 7.02, 46.15], [-4.34, 2.81, 46.15], [-3.61, 7.72, 44.5], [-2.16, 3.51, 44.5], [-7.24, 4.22, 42.77], [-2.89, 5.62, 42.77], [-0.71, 6.31, 41.11], [-5.07, 4.91, 41.11], [-5.79, 7.02, 39.4], [-4.34, 2.81, 39.4], [-3.61, 7.72, 37.75], [-2.16, 3.51, 37.75], [-7.24, 4.22, 36.01], [-2.89, 5.62, 36.01], [-0.73, 6.32, 34.37], [-5.05, 4.9, 34.37], [-5.79, 7.02, 32.68], [-4.34, 2.8, 32.63], [-3.76, 8.07, 30.95], [-2.02, 3.13, 30.97], [-2.9, 5.58, 30.66]], "largest_force_eV_per_A": 0.034}, "notes_on_the_results": {"known_limit": "Our DFT code often warns that a k-mesh, which is shifted off Γ, lacks the crystal's symmetry. For 107 bulk crystals with that warning, the HSE06 gaps were within 0.1 eV of VASP's. Its effect on the slabs is untested. ", "warnings": ["HgCdTe₂'s bare levels, and so the dipole, are those of its partly filled plane, and may be far from a real surface's. So may the line-up, where the crystals hardly bond.", "The joined cell has rearranged, moving an atom of Hg in HgCdTe₂ by 1.4 Å, and another search could end elsewhere.", "Alone, the slab of HgCdTe₂ has rearranged, moving an atom of Hg by 1.5 Å, much as in the joined cell. Its bare levels are that slab's, and the work is measured against it."]}, "run_times": ["structure search with the learned potential PET-MAD and D3 (264 atoms): 561 s on 16 vCPUs (Intel Xeon).", "r²SCAN+rVV10 potentials and edges of a bulk crystal in our DFT code, 2 runs (4 to 10 atoms): 4 to 5 s each on 16 vCPUs (AMD EPYC, Intel Xeon).", "HSE06 band edges of a bulk crystal in our DFT code, 2 runs (4 to 10 atoms): 8 to 27 s each on 16 vCPUs (AMD EPYC, Intel Xeon).", "r²SCAN+rVV10 relaxation of a slab in our DFT code, 3 runs (64 to 264 atoms): 86 to 1,616 s each on 16 vCPUs (AMD EPYC).", "r²SCAN+rVV10 single point of a slab in our DFT code, 3 runs (64 to 264 atoms): 73 to 715 s each on 16 vCPUs (AMD EPYC, Intel Xeon)."]}